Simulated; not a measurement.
{"material": "P6₃/mcm Hf₅Si₃(10-10) on I4₁/amd HfSiO₄(101)", "family": "metals on semiconductors and insulators", "design": {"substrate": "HfSiO4", "film": "Hf5Si3", "fit": 1}, "method": "One abrupt interface between two stoichiometric slabs in vacuum, at 0 K, with the film strained to the substrate. Indices are on the axes of each space group's standard setting. Each crystal was relaxed beforehand in r²SCAN+rVV10 in VASP. The learned potential PET-MAD ranked its faces and endings, and with D3 chose the arrangement, and but for magnetic metals and some other magnets set the film's thinning and inner displacements and each slab's far face, which DFT holds as they are. r²SCAN+rVV10 in our DFT code (PAW, 480 eV, dipole correction) relaxed up to 6 Å on each side of the interface, and the same atoms of each slab alone, for up to three pairs of endings. The values are those of the pair with the highest work of separation less the cost of its two cuts, which is the potential's less what the bare slabs gain in DFT. Band edges are those of the unstrained bulk crystals in HSE06, plus any spin–orbit shift from r²SCAN in VASP, lined up by the atoms' potentials in each slab's middle, and followed to the interface along any field there.", "check_against_measurements": {"summary": "The barriers were compared with published measurements on 249 pairs, whatever face was measured and with a pair's two barriers related by its measured gap, and were 0.45 eV off for electrons and 0.53 for holes (root mean square), with the largest misses on wide gaps. Their differences between two substrates under one metal beat predicting none, though for electrons only narrowly without the gaps of over 5 eV, but those between two metals on one substrate didn't: they were 0.44 eV off against 0.38, though 70% of those measured at 0.2 eV or more had the right sign. The works were compared with those of 62 pairs, mostly from liquid drops on ceramics or glass and then raised by 28% (the median by which the solid metals' calculated surface energies exceed their liquids' measured surface tensions), and were 0.76 J/m² too high on average, most of all on nitrides, SiC and diamond, and their differences were worse than predicting none (1.04 against 0.54 J/m²). The dipole is unchecked. Where two metals' barriers were calculated to differ by 0.65 eV or more, the measured difference was typically a third of that, so a ranking of metals is the calculation's, and may not hold in real contacts. The 25 electron barriers that were calculated at 0.6 eV or less, with 1.5 eV or more for holes, were 0.5 eV too low on average. About a fifth of the library was added after this comparison: most of its magnets, ordered alloys and semimetals, every crystal of over 24 atoms, and those with Pr, Nd or a noble gas. Eleven electron barriers with those metals, seven of them Cr's, were then 0.77 eV off, or 0.43 without Cr on BN, which was 2.2 eV too low. Three more were stopped unfinished.", "properties": {"electron barrier": {"bar": "missed, with an error in a change of substrate of 0.63 eV, against a bar of 0.40 and 1.31 for predicting no change", "least_change_taken_as_resolved": "0.65 eV"}, "hole barrier": {"bar": "missed, with an error in a change of substrate of 0.80 eV, against a bar of 0.40 and 1.71 for predicting no change", "least_change_taken_as_resolved": "0.8 eV"}}, "failed": {"a barrier's change between two metals on one substrate": "an error of 0.44 eV, against a bar of 0.40 and 0.38 for predicting no change", "work of separation": "an error in a change of 1.04 J/m², against a bar of 0.45 and 0.54 for predicting no change"}}, "known_limit": "Against measurements of liquid metals on crystals with a gap, this method's works of separation did worse than predicting no change. They are those of ideal, clean faces, and can be many times the measured ones, above all on diamond, SiC and nitrides.", "warnings": ["Nothing tests how far the two crystals would react in time, or whether this interface could be grown. Other faces, endings or oxygen contents can give very different values."], "substrate": {"formula": "HfSiO4", "space_group": "I4_1/amd", "lattice_lengths_A": [6.557, 6.557, 5.963], "face": "(101)", "cells_in_the_ending": 1, "outer_planes_before_relaxing": "Hf, O₃ at 0.4 Å, SiO at 1.1 Å, SiO at 2.2 Å", "on_the_relaxed_bare_face": "each element's outermost atom lies at a depth of 0.0 Å for O, 0.2 Å for Hf and 0.8 Å for Si", "hse06_gap_eV": 7.29, "r2scan_rvv10_gap_without_spin_orbit_coupling_eV": 6.06, "spin_orbit_coupling_included": true, "bare_ionisation_energy_eV": 7.26, "bare_electron_affinity_eV": -0.03}, "film": {"formula": "Hf5Si3", "space_group": "P6_3/mcm", "lattice_lengths_A": [7.846, 7.846, 5.456], "face": "(10-10)", "cells_in_the_ending": 1, "outer_planes_before_relaxing": "Hf₂, Hf₂ at 0.5 Å, Si₂ at 0.9 Å, Si₂ at 2.4 Å", "on_the_relaxed_bare_face": "each element's outermost atom lies at a depth of 0.0 Å for Hf and 0.6 Å for Si", "note": "The lattice lengths are the unstrained crystal's, and the bare levels the strained film's.", "bare_work_function_eV": 3.71}, "fit": "2 cells of Hf₅Si₃(10-10) on 3 of HfSiO₄(101), with [0001] along [1-1-1], in 87.2 Å² and 244 atoms; the film is strained by +3.1% and −1.2% in the plane and −0.4% along its normal", "values": {"electron_barrier_eV": 1.99, "hole_barrier_eV": 5.3, "work_of_separation_J_per_m2": 2.26, "shortest_distance_across_A": 2.25, "interface_dipole_eV": 1.75}, "standard_errors": {}, "definitions": {"electron_barrier_eV": "The substrate's conduction edge less the Fermi level.", "hole_barrier_eV": "The Fermi level less the substrate's valence edge.", "work_of_separation_J_per_m2": "The energy to part the interface into two relaxed slabs, with the film still strained.", "shortest_distance_across_A": "The shortest distance between an atom of the substrate and one of the film.", "interface_dipole_eV": "How far joining raises the film's levels against the substrate's, from where a common vacuum level puts them."}, "search": ["the learned potential PET-MAD, with D3's dispersion, relaxed 30 placings of 3 pairs of endings, and has a work of separation of 2.32 J/m² for this one", "HfSiO₄ ends, before relaxing and in one cell of its face, in Hf, O₃ at 0.4 Å, SiO at 1.1 Å, SiO at 2.2 Å", "Hf₅Si₃ ends, before relaxing and in one cell of its face, in Hf₂, Hf₂ at 0.5 Å, Si₂ at 0.9 Å, Si₂ at 2.4 Å"], "other_endings": ["in the same DFT with Hf₅Si₃ ending in Si₂, Hf₂ at 0.4 Å, Hf₂ at 0.9 Å, Hf₂Si₂ at 2.7 Å, which ranks 0.69 J/m² behind: electron barrier 2.40 eV, hole barrier 4.89 eV, dipole +2.17 eV and work of separation 1.54 J/m², with a bare work function of 4.54 eV for Hf₅Si₃ and Hf–O nearest across (its joined cell's furthest atom, of Hf, moved 1.47 Å; less sure, for a rearranged joined cell)", "in the same DFT with Hf₅Si₃ ending in Hf₂Si₂, Hf₂ at 1.7 Å, Hf₂ at 2.3 Å, Si₂ at 2.7 Å, which ranks 0.77 J/m² behind: electron barrier 3.29 eV, hole barrier 4.00 eV, dipole +0.57 eV and work of separation 1.49 J/m², with a bare work function of 3.83 eV for Hf₅Si₃ and Hf–O nearest across (its joined cell's furthest atom, of O, moved 0.54 Å)"], "bonding": "shortest distance across 2.25 Å (Hf–O, the film's atom first); contacts within 1.17 times their covalent radii and 0.7 Å of both atoms' shortest: Hf–O 14.9 per nm² at 2.25–2.58 Å, Si–Hf 2.3 per nm² at 2.61–2.62 Å, Hf–Hf 2.3 per nm² at 2.80–2.98 Å", "structure": {"cell_A": [[5.512, 0.0, 0.0], [-0.675, 15.814, 0.0], [0.0, 0.0, 48.0]], "symbols": "Hf O O O O Si Si O O O O Hf Hf O O O O Si Si O O O O Hf Hf O O O O Si Si O O O O Hf Hf O O O O Si Si O O O O Hf Hf O O O O Si Si O O O O Hf Hf O O O O Si Si O O O O Hf Hf O O O O Si Si O O O O Hf Hf O O O O Si Si O O O O Hf Hf O O O O Si Si O O O O Hf Hf O O O O Si Si O O O O Hf Hf O O O O Si Si O O O O Hf Hf O O O O Si Si O O O O Hf Hf O O O O Si Si O O O O Hf Hf O O O O Si Si O O O O Hf Hf O O O O Si Si O O O O Hf Hf Hf Si Si Hf Hf Hf Hf Si Si Si Si Hf Hf Hf Hf Hf Hf Si Si Hf Hf Hf Hf Si Si Si Si Hf Hf Hf Hf Hf Hf Si Si Hf Hf Hf Hf Si Si Si Si Hf Hf Hf Hf Hf Hf Si Si Hf Hf Hf Hf Si Si Si Si Hf Hf Hf Hf", "substrate_atoms": 180, "positions_from_the_learned_potential_A": [[4.5, 3.33, 7.14], [3.13, 4.77, 6.97], [-0.03, 1.6, 6.97], [2.88, 2.13, 7.43], [0.55, 4.49, 7.79], [0.28, 0.2, 7.71], [2.95, 2.19, 9.01], [4.29, 3.17, 9.16], [0.4, 0.3, 9.39], [1.69, 2.77, 9.82], [3.14, 0.81, 9.82], [0.31, 4.31, 10.11], [1.39, 1.03, 11.18], [-0.04, 2.54, 11.53], [4.03, 4.49, 11.53], [1.27, 5.02, 11.8], [2.86, 2.11, 12.29], [4.16, 3.08, 12.31], [1.41, 5.12, 13.41], [1.1, 0.81, 13.43], [4.3, 3.18, 13.92], [4.0, 0.39, 14.2], [1.55, 3.71, 14.2], [2.55, 1.89, 14.51], [5.31, 3.93, 15.61], [2.24, 0.15, 15.92], [0.8, 2.1, 15.92], [3.55, 2.63, 16.21], [1.25, 5.0, 16.7], [0.94, 0.69, 16.72], [3.69, 2.73, 17.82], [5.0, 3.7, 17.84], [1.08, 0.8, 18.33], [2.39, 3.28, 18.62], [3.83, 1.33, 18.62], [0.94, 4.77, 18.92], [2.08, 1.54, 20.03], [0.63, 3.03, 20.33], [4.7, 4.99, 20.33], [0.33, 0.24, 20.62], [3.53, 2.61, 21.11], [4.84, 3.58, 21.13], [0.47, 0.35, 22.23], [1.77, 1.31, 22.25], [4.96, 3.68, 22.76], [4.69, 0.88, 23.04], [2.2, 4.21, 23.02], [3.22, 2.38, 23.31], [0.48, 4.4, 24.42], [2.94, 0.64, 24.73], [1.52, 2.59, 24.76], [4.2, 3.1, 25.09], [0.36, 0.26, 25.46], [1.68, 1.21, 25.57], [4.39, 3.24, 26.69], [0.36, 3.94, 26.63], [1.83, 1.19, 27.22], [3.41, 4.24, 27.46], [4.56, 1.85, 27.59], [-0.57, 15.72, 27.58], [0.6, 8.6, 7.14], [4.74, 10.04, 6.97], [1.58, 6.87, 6.97], [4.49, 7.4, 7.43], [2.16, 9.76, 7.79], [1.89, 5.48, 7.71], [4.57, 7.46, 9.01], [0.39, 8.45, 9.16], [2.02, 5.57, 9.39], [3.3, 8.04, 9.82], [4.75, 6.08, 9.82], [1.92, 9.58, 10.11], [3.0, 6.3, 11.18], [1.57, 7.81, 11.53], [0.13, 9.76, 11.53], [2.88, 10.29, 11.8], [4.47, 7.39, 12.29], [0.26, 8.35, 12.31], [3.02, 10.39, 13.41], [2.71, 6.08, 13.43], [0.4, 8.45, 13.92], [0.1, 5.66, 14.2], [3.16, 8.98, 14.2], [4.16, 7.16, 14.51], [1.41, 9.2, 15.61], [3.85, 5.42, 15.92], [2.41, 7.37, 15.92], [5.17, 7.9, 16.21], [2.86, 10.27, 16.7], [2.55, 5.96, 16.72], [-0.21, 8.0, 17.82], [1.1, 8.97, 17.84], [2.69, 6.07, 18.33], [4.0, 8.55, 18.62], [-0.07, 6.6, 18.62], [2.55, 10.04, 18.92], [3.69, 6.81, 20.03], [2.24, 8.31, 20.33], [0.8, 10.26, 20.33], [1.94, 5.51, 20.62], [5.15, 7.89, 21.11], [0.94, 8.85, 21.13], [2.08, 5.62, 22.23], [3.38, 6.58, 22.25], [1.05, 8.93, 22.75], [0.78, 6.17, 23.04], [3.83, 9.49, 23.04], [4.83, 7.64, 23.34], [2.05, 9.7, 24.33], [4.56, 5.98, 24.86], [3.1, 7.95, 24.82], [0.33, 8.58, 25.18], [1.98, 5.52, 25.4], [3.23, 6.54, 25.62], [0.2, 8.39, 26.8], [1.46, 9.29, 27.47], [3.09, 6.81, 27.24], [4.4, 9.08, 27.58], [0.3, 6.86, 27.18], [1.55, 5.33, 27.53], [2.21, 13.87, 7.14], [0.84, 15.31, 6.97], [3.19, 12.14, 6.97], [0.59, 12.67, 7.43], [3.77, 15.03, 7.79], [3.5, 10.75, 7.71], [0.67, 12.73, 9.01], [2.0, 13.72, 9.16], [3.63, 10.84, 9.39], [4.91, 13.31, 9.82], [0.85, 11.35, 9.82], [3.53, 14.85, 10.11], [4.61, 11.57, 11.18], [3.19, 13.08, 11.53], [1.74, 15.03, 11.53], [4.49, 15.56, 11.8], [0.57, 12.66, 12.29], [1.87, 13.62, 12.31], [4.63, 15.66, 13.41], [4.32, 11.35, 13.43], [2.01, 13.72, 13.92], [1.71, 10.93, 14.2], [4.77, 14.25, 14.2], [0.26, 12.43, 14.51], [3.02, 14.47, 15.61], [-0.05, 10.69, 15.92], [4.02, 12.64, 15.92], [1.27, 13.17, 16.21], [4.47, 15.54, 16.7], [4.16, 11.24, 16.72], [1.41, 13.27, 17.82], [2.71, 14.24, 17.84], [4.3, 11.34, 18.33], [0.1, 13.82, 18.62], [1.55, 11.87, 18.62], [4.16, 15.31, 18.92], [-0.21, 12.08, 20.03], [3.85, 13.58, 20.33], [2.41, 15.53, 20.33], [3.55, 10.79, 20.62], [1.25, 13.16, 21.11], [2.55, 14.12, 21.13], [3.69, 10.89, 22.23], [5.0, 11.85, 22.25], [2.68, 14.21, 22.76], [2.37, 11.42, 23.01], [-0.07, 14.75, 23.04], [0.93, 12.93, 23.32], [3.71, 14.97, 24.4], [0.63, 11.18, 24.77], [4.73, 13.15, 24.89], [2.03, 13.58, 25.07], [3.43, 10.83, 25.48], [4.85, 11.69, 25.6], [2.12, 13.84, 26.65], [3.25, 15.01, 26.66], [-0.46, 11.56, 27.2], [0.72, 14.15, 27.36], [2.7, 12.76, 27.72], [3.04, 10.75, 27.6], [-0.05, 7.21, 40.95], [2.55, 11.44, 40.95], [-0.25, 12.39, 41.03], [2.75, 6.26, 41.02], [-0.17, 10.3, 39.38], [2.67, 8.34, 39.38], [1.08, 13.28, 38.77], [3.84, 13.28, 38.77], [2.56, 10.87, 38.4], [-0.05, 7.78, 38.39], [-0.22, 11.72, 36.93], [2.72, 6.92, 36.93], [1.25, 9.32, 36.53], [4.01, 9.32, 36.54], [2.51, 12.28, 35.98], [-0.01, 6.36, 35.99], [-0.19, 11.27, 34.28], [2.69, 7.37, 34.28], [-0.11, 8.46, 34.28], [2.61, 10.18, 34.28], [-0.04, 6.34, 32.71], [2.52, 12.28, 32.53], [1.29, 9.23, 32.0], [4.05, 9.34, 32.04], [2.95, 6.95, 31.65], [-0.16, 11.74, 31.56], [-0.13, 7.68, 30.24], [2.62, 10.79, 30.19], [1.38, 5.35, 30.31], [4.13, 5.34, 29.37], [2.76, 8.13, 29.13], [0.0, 10.26, 29.21], [-0.38, 15.12, 40.95], [2.89, 3.53, 40.95], [0.09, 4.48, 41.03], [2.41, 14.17, 41.02], [0.17, 2.4, 39.38], [3.01, 0.43, 39.38], [1.42, 5.37, 38.77], [4.18, 5.37, 38.77], [2.9, 2.96, 38.4], [-0.39, 15.68, 38.39], [0.12, 3.81, 36.93], [2.39, 14.83, 36.93], [1.59, 1.42, 36.53], [4.34, 1.41, 36.54], [2.85, 4.37, 35.98], [-0.35, 14.27, 35.99], [0.15, 3.36, 34.28], [2.35, 15.28, 34.28], [0.23, 0.55, 34.28], [2.95, 2.28, 34.28], [-0.38, 14.27, 32.54], [2.86, 4.41, 32.72], [1.57, 1.48, 32.04], [4.33, 1.38, 32.05], [2.28, 14.84, 31.55], [-0.13, 3.8, 31.72], [-0.44, 15.71, 30.19], [2.96, 3.05, 30.29], [1.0, 13.37, 29.51], [3.76, 13.29, 29.79], [2.96, 0.66, 29.16], [0.21, 2.52, 29.41]], "relaxed_positions_A": [[4.5, 3.33, 7.14], [3.13, 4.77, 6.97], [-0.03, 1.6, 6.97], [2.88, 2.13, 7.43], [0.55, 4.49, 7.79], [0.28, 0.2, 7.71], [2.95, 2.19, 9.01], [4.29, 3.17, 9.16], [0.4, 0.3, 9.39], [1.69, 2.77, 9.82], [3.14, 0.81, 9.82], [0.31, 4.31, 10.11], [1.39, 1.03, 11.18], [-0.04, 2.54, 11.53], [4.03, 4.49, 11.53], [1.27, 5.02, 11.8], [2.86, 2.11, 12.29], [4.16, 3.08, 12.31], [1.41, 5.12, 13.41], [1.1, 0.81, 13.43], [4.3, 3.18, 13.92], [4.0, 0.39, 14.2], [1.55, 3.71, 14.2], [2.55, 1.89, 14.51], [5.31, 3.93, 15.61], [2.24, 0.15, 15.92], [0.8, 2.1, 15.92], [3.55, 2.63, 16.21], [1.25, 5.0, 16.7], [0.94, 0.69, 16.72], [3.69, 2.73, 17.82], [5.0, 3.7, 17.84], [1.08, 0.8, 18.33], [2.39, 3.28, 18.62], [3.83, 1.33, 18.62], [0.94, 4.77, 18.92], [2.08, 1.54, 20.03], [0.63, 3.03, 20.33], [4.7, 4.99, 20.33], [0.33, 0.24, 20.62], [3.53, 2.61, 21.11], [4.84, 3.58, 21.13], [0.47, 0.35, 22.23], [1.77, 1.31, 22.25], [4.96, 3.69, 22.75], [4.67, 0.88, 23.01], [2.2, 4.19, 22.99], [3.22, 2.39, 23.35], [0.48, 4.4, 24.43], [2.94, 0.64, 24.72], [1.52, 2.59, 24.75], [4.19, 3.09, 25.08], [0.37, 0.26, 25.44], [1.68, 1.2, 25.59], [4.4, 3.25, 26.7], [0.35, 3.96, 26.57], [1.83, 1.2, 27.23], [3.41, 4.27, 27.42], [4.58, 1.87, 27.59], [-0.62, 15.72, 27.61], [0.6, 8.6, 7.14], [4.74, 10.04, 6.97], [1.58, 6.87, 6.97], [4.49, 7.4, 7.43], [2.16, 9.76, 7.79], [1.89, 5.48, 7.71], [4.57, 7.46, 9.01], [0.39, 8.45, 9.16], [2.02, 5.57, 9.39], [3.3, 8.04, 9.82], [4.75, 6.08, 9.82], [1.92, 9.58, 10.11], [3.0, 6.3, 11.18], [1.57, 7.81, 11.53], [0.13, 9.76, 11.53], [2.88, 10.29, 11.8], [4.47, 7.39, 12.29], [0.26, 8.35, 12.31], [3.02, 10.39, 13.41], [2.71, 6.08, 13.43], [0.4, 8.45, 13.92], [0.1, 5.66, 14.2], [3.16, 8.98, 14.2], [4.16, 7.16, 14.51], [1.41, 9.2, 15.61], [3.85, 5.42, 15.92], [2.41, 7.37, 15.92], [5.17, 7.9, 16.21], [2.86, 10.27, 16.7], [2.55, 5.96, 16.72], [-0.21, 8.0, 17.82], [1.1, 8.97, 17.84], [2.69, 6.07, 18.33], [4.0, 8.55, 18.62], [-0.07, 6.6, 18.62], [2.55, 10.04, 18.92], [3.69, 6.81, 20.03], [2.24, 8.31, 20.33], [0.8, 10.26, 20.33], [1.94, 5.51, 20.62], [5.15, 7.89, 21.11], [0.94, 8.85, 21.13], [2.08, 5.62, 22.23], [3.38, 6.58, 22.25], [1.06, 8.93, 22.75], [0.76, 6.18, 23.01], [3.84, 9.48, 23.01], [4.84, 7.65, 23.39], [2.07, 9.71, 24.35], [4.55, 5.98, 24.84], [3.11, 7.95, 24.8], [0.36, 8.59, 25.18], [1.98, 5.52, 25.36], [3.21, 6.54, 25.62], [0.19, 8.38, 26.81], [1.44, 9.26, 27.51], [3.05, 6.83, 27.23], [4.39, 9.08, 27.56], [0.25, 6.84, 27.15], [1.52, 5.32, 27.55], [2.21, 13.87, 7.14], [0.84, 15.31, 6.97], [3.19, 12.14, 6.97], [0.59, 12.67, 7.43], [3.77, 15.03, 7.79], [3.5, 10.75, 7.71], [0.67, 12.73, 9.01], [2.0, 13.72, 9.16], [3.63, 10.84, 9.39], [4.91, 13.31, 9.82], [0.85, 11.35, 9.82], [3.53, 14.85, 10.11], [4.61, 11.57, 11.18], [3.19, 13.08, 11.53], [1.74, 15.03, 11.53], [4.49, 15.56, 11.8], [0.57, 12.66, 12.29], [1.87, 13.62, 12.31], [4.63, 15.66, 13.41], [4.32, 11.35, 13.43], [2.01, 13.72, 13.92], [1.71, 10.93, 14.2], [4.77, 14.25, 14.2], [0.26, 12.43, 14.51], [3.02, 14.47, 15.61], [-0.05, 10.69, 15.92], [4.02, 12.64, 15.92], [1.27, 13.17, 16.21], [4.47, 15.54, 16.7], [4.16, 11.24, 16.72], [1.41, 13.27, 17.82], [2.71, 14.24, 17.84], [4.3, 11.34, 18.33], [0.1, 13.82, 18.62], [1.55, 11.87, 18.62], [4.16, 15.31, 18.92], [-0.21, 12.08, 20.03], [3.85, 13.58, 20.33], [2.41, 15.53, 20.33], [3.55, 10.79, 20.62], [1.25, 13.16, 21.11], [2.55, 14.12, 21.13], [3.69, 10.89, 22.23], [5.0, 11.85, 22.25], [2.69, 14.21, 22.74], [2.36, 11.42, 22.98], [-0.07, 14.74, 23.02], [0.93, 12.93, 23.35], [3.72, 14.98, 24.41], [0.64, 11.18, 24.74], [4.74, 13.14, 24.85], [2.0, 13.57, 25.05], [3.45, 10.83, 25.46], [4.87, 11.69, 25.61], [2.13, 13.85, 26.63], [3.3, 14.95, 26.55], [-0.41, 11.57, 27.2], [0.77, 14.24, 27.37], [2.64, 12.72, 27.67], [3.04, 10.74, 27.62], [-0.05, 7.21, 40.99], [2.54, 11.43, 40.99], [-0.25, 12.38, 41.07], [2.74, 6.26, 41.06], [-0.17, 10.3, 39.42], [2.67, 8.34, 39.42], [1.08, 13.27, 38.81], [3.83, 13.27, 38.81], [2.55, 10.86, 38.44], [-0.06, 7.77, 38.43], [-0.23, 11.72, 36.97], [2.72, 6.92, 36.97], [1.24, 9.32, 36.57], [4.0, 9.32, 36.58], [2.51, 12.28, 36.02], [-0.02, 6.36, 36.03], [-0.2, 11.27, 34.32], [2.68, 7.37, 34.32], [-0.11, 8.46, 34.32], [2.6, 10.18, 34.32], [-0.03, 6.34, 32.73], [2.53, 12.27, 32.53], [1.28, 9.22, 32.0], [4.04, 9.35, 32.08], [2.95, 6.95, 31.69], [-0.18, 11.73, 31.59], [-0.19, 7.65, 30.26], [2.62, 10.77, 30.21], [1.4, 5.36, 30.34], [4.13, 5.32, 29.38], [2.76, 8.11, 29.14], [-0.0, 10.23, 29.21], [-0.39, 15.11, 40.99], [2.88, 3.53, 40.99], [0.08, 4.48, 41.07], [2.4, 14.16, 41.06], [0.16, 2.39, 39.42], [3.0, 0.43, 39.42], [1.41, 5.37, 38.81], [4.17, 5.37, 38.81], [2.89, 2.96, 38.44], [-0.39, 15.68, 38.43], [0.11, 3.81, 36.97], [2.38, 14.83, 36.97], [1.58, 1.41, 36.57], [4.34, 1.41, 36.58], [2.84, 4.37, 36.02], [-0.36, 14.27, 36.03], [0.14, 3.36, 34.32], [2.35, 15.28, 34.32], [0.22, 0.55, 34.32], [2.94, 2.28, 34.32], [-0.43, 14.27, 32.56], [2.83, 4.39, 32.74], [1.56, 1.5, 32.06], [4.32, 1.35, 32.08], [2.24, 14.84, 31.57], [-0.15, 3.8, 31.76], [-0.4, 15.71, 30.21], [3.01, 3.06, 30.33], [0.98, 13.36, 29.43], [3.75, 13.31, 29.78], [2.91, 0.7, 29.18], [0.2, 2.51, 29.45]], "largest_force_eV_per_A": 0.077}, "run_times": ["structure search with the learned potential PET-MAD and D3 (244 atoms): 742 s on 16 vCPUs (AMD EPYC).", "r²SCAN+rVV10 potentials and edges of a bulk crystal in our DFT code (12 atoms): 7 s on 16 vCPUs (AMD EPYC).", "HSE06 band edges of a bulk crystal in our DFT code (12 atoms): 29 s on 16 vCPUs (Intel Xeon).", "r²SCAN+rVV10 relaxation of a slab in our DFT code, 8 runs (64 to 244 atoms): 107 to 3,971 s each on 16 vCPUs (AMD EPYC).", "r²SCAN+rVV10 single point of a slab in our DFT code, 3 runs (244 atoms): 374 to 419 s each on 60 vCPUs (Intel Xeon).", "r²SCAN+rVV10 single point of a slab in our DFT code, 4 runs (64 to 180 atoms): 99 to 226 s each on 16 vCPUs (AMD EPYC)."]}